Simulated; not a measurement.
{"formula": "Sc3Co2Ag", "space_group": "P4/mmm", "property": "magnetocrystalline anisotropy and orbital moments", "method": {"name": "r²SCAN with spin–orbit coupling, in the projected form, by second variation, summed by tetrahedra", "program": "dft", "known_error": "On 20 ferromagnetic metals in our tests, given their measured structures and orders, it had the measured easy direction for 16 and the anisotropy constant within a factor of two for 10, but another order can reverse its sign. r²SCAN has no unique form for spins that can tilt. On 60 random magnets with small cells, in the DFT code but with smearing, older PAW data and coarser k-meshes, the spin–orbit part in its multicollinear form, which we trust less, differed from the projected form's by a median of 21%, and had the other sign for 6. In the projected form, second variation came within 10% of self-consistent runs for 56 of the 58 of those that had both."}, "notes": ["The anisotropy is for 0 K, and includes the dipolar energy. We haven't tested the orbital moments against measurements.", "An element's sites are numbered as they come in the structure.", "The remaining notes are on the crystal's structure and ground state.", "r²SCAN can give a metal moments that are too large, or that the real one lacks, and can choose the wrong order."], "structure": {"cell": {"a": 3.175, "c": 10.149}, "sites": [["Sc", "1a", 0, 0, 0], ["Sc", "2g", 0, 0, 0.3048], ["Co", "2h", 0.5, 0.5, 0.1587], ["Ag", "1d", 0.5, 0.5, 0.5]], "relaxed_in": "r²SCAN", "starting_structure": "a guess, made by putting other elements into another crystal's structure, and relaxing or resizing it with learned potentials"}, "values": {"anisotropy_constant_MJ_per_m3": -0.03, "anisotropy_energy_meV_per_magnetic_atom": -0.0097, "easy_plane_at_right_angles_to": "c", "direction_is_clear_of_the_k_point_error": false, "orbital_moments_μB": {"spins along c": {"Sc1": -0.009, "Sc2": -0.008, "Co": 0.044}, "spins along a": {"Sc1": -0.009, "Sc2": -0.005, "Co": 0.047}}}, "ground_state": {"method": "r²SCAN", "program": "dft", "energy_above_hull_meV_per_atom": 0, "magnetic_order": "antiferromagnetic"}, "notes_on_the_results": {"notes": ["In the calculated order, spins are parallel out to 6.35 Å, and opposed in all of the Co–Co pairs at 6.93 Å and in none at 7.10 Å. The real crystal's pattern can be another.", "Spin–orbit coupling is added to the collinear state by second variation. In r²SCAN the spin moments within atomic spheres are Sc1 ±0.33, Sc2 ±0.23, Co ±1.32 μB. The magnetic atoms are taken to be those of Co.", "The spins come out lying in the plane at right angles to c. Along c they cost 0.0097 meV per magnetic atom more, so K = −0.0305 MJ/m³, to within about 0.0221 from the k-points and how they are summed. K is too near its error, so which direction is easier isn't settled.", "In meV per magnetic atom, the energy along a less that along c is made of −0.0188 from spin–orbit coupling in second variation with smearing, +0.0137 from removing the smearing and −0.0046 from the dipolar fields between the atoms (without a sample's shape). Half the change in each element's spin–orbit energy is Sc +0.0023, Co −0.0176, Ag −0.0038. That splits what two elements cause together equally between them, and would add up to the first part if second order were exact. The shares leave out what removing the smearing adds, so they are at best a rough guide to which element causes the anisotropy.", "Orbital moments are means over a site's atoms, projected on orthogonalised (Löwdin) atomic orbitals, in second variation, and positive where parallel to the atom's spin.", "The dipolar part is summed over the spin density of the run without spin–orbit coupling. It leaves out each atom's field on itself, taking an atom to be all the points that lie nearest to it. With touching spheres as the atoms, it would be −0.0050 meV per magnetic atom, in place of −0.0046.", "In its projected form, r²SCAN sees the spin density only along the direction that is being tested, so a tilt of the spins away from that direction has no exchange field.", "The finest k-mesh has 1,568 points. The directions' energies are summed on it by tetrahedra, which have no smearing but converge more slowly with the k-mesh. The density, the spin and orbital moments and the elements' shares have a Gaussian smearing of 0.1 eV. The PAW data and the cutoff, of 561 eV, are the defaults of the DFT code."]}, "run_times": {"this_property": ["r²SCAN single point (12 atoms, 196 k-points, spin-polarised): 40 s on 4 vCPUs (Intel Xeon).", "NumPy and SciPy, dipolar sum over the spin density: 10 s on 4 vCPUs (Intel Xeon).", "r²SCAN single point with force-theorem magnetic anisotropy, continued from the converged state, 2 runs (12 atoms, 196 k-points, spin-polarised): 2.2 min and 6.4 min (1,568-point k-mesh for the non-self-consistent bands) on 4 vCPUs (Intel Xeon).", "Together these used 38 vCPU-minutes."]}}